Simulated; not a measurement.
{"material": "P6₃/mmc Tl(10-11) on P2₁/c LaVO₄(010)", "family": "metals on semiconductors and insulators", "design": {"substrate": "LaVO4", "film": "Tl", "fit": 1}, "method": "One abrupt interface between two stoichiometric slabs in vacuum, at 0 K, with the film strained to the substrate. Indices are on the axes of each space group's standard setting. Each crystal was relaxed beforehand in r²SCAN+rVV10 in VASP. The learned potential PET-MAD ranked its faces and endings, and with D3 chose the arrangement, and but for magnetic metals and some other magnets set the film's thinning and inner displacements and each slab's far face, which DFT holds as they are. r²SCAN+rVV10 in our DFT code (PAW, 480 eV, dipole correction) relaxed up to 6 Å on each side of the interface, and the same atoms of each slab alone, for up to three pairs of endings. The values are those of the pair with the highest work of separation less the cost of its two cuts, which is the potential's less what the bare slabs gain in DFT. Band edges are those of the unstrained bulk crystals in HSE06, plus any spin–orbit shift from r²SCAN in VASP, lined up by the atoms' potentials in each slab's middle, and followed to the interface along any field there.", "check_against_measurements": {"summary": "The barriers were compared with published measurements on 249 pairs, whatever face was measured and with a pair's two barriers related by its measured gap, and were 0.45 eV off for electrons and 0.53 for holes (root mean square), with the largest misses on wide gaps. Their differences between two substrates under one metal beat predicting none, though for electrons only narrowly without the gaps of over 5 eV, but those between two metals on one substrate didn't: they were 0.44 eV off against 0.38, though 70% of those measured at 0.2 eV or more had the right sign. The works were compared with those of 62 pairs, mostly from liquid drops on ceramics or glass and then raised by 28% (the median by which the solid metals' calculated surface energies exceed their liquids' measured surface tensions), and were 0.76 J/m² too high on average, most of all on nitrides, SiC and diamond, and their differences were worse than predicting none (1.04 against 0.54 J/m²). The dipole is unchecked. Where two metals' barriers were calculated to differ by 0.65 eV or more, the measured difference was typically a third of that, so a ranking of metals is the calculation's, and may not hold in real contacts. The 25 electron barriers that were calculated at 0.6 eV or less, with 1.5 eV or more for holes, were 0.5 eV too low on average. About a fifth of the library was added after this comparison: most of its magnets, ordered alloys and semimetals, every crystal of over 24 atoms, and those with Pr, Nd or a noble gas. Eleven electron barriers with those metals, seven of them Cr's, were then 0.77 eV off, or 0.43 without Cr on BN, which was 2.2 eV too low. Three more were stopped unfinished.", "properties": {"electron barrier": {"bar": "missed, with an error in a change of substrate of 0.63 eV, against a bar of 0.40 and 1.31 for predicting no change", "least_change_taken_as_resolved": "0.65 eV"}, "hole barrier": {"bar": "missed, with an error in a change of substrate of 0.80 eV, against a bar of 0.40 and 1.71 for predicting no change", "least_change_taken_as_resolved": "0.8 eV"}}, "failed": {"a barrier's change between two metals on one substrate": "an error of 0.44 eV, against a bar of 0.40 and 0.38 for predicting no change", "work of separation": "an error in a change of 1.04 J/m², against a bar of 0.45 and 0.54 for predicting no change"}}, "known_limit": "Against measurements of liquid metals on crystals with a gap, this method's works of separation did worse than predicting no change. They are those of ideal, clean faces, and can be many times the measured ones, above all on diamond, SiC and nitrides.", "warnings": ["Nothing tests how far the two crystals would react in time, or whether this interface could be grown. Other faces, endings or oxygen contents can give very different values."], "caution": "Some of these results are doubtful; see the notes after them.", "substrate": {"formula": "LaVO4", "space_group": "P2_1/c", "lattice_lengths_A": [6.707, 7.258, 8.361], "face": "(010)", "cells_in_the_ending": 1, "outer_planes_before_relaxing": "O, O at 0.8 Å, LaVO at 1.2 Å, O at 1.6 Å (the cut goes through a plane of O₂, and leaves it partly filled, with O)", "on_the_relaxed_bare_face": "each element's outermost atom lies at a depth of 0.0 Å for O, 1.0 Å for V and 1.1 Å for La", "hse06_gap_eV": 5.12, "r2scan_rvv10_gap_without_spin_orbit_coupling_eV": 3.9, "spin_orbit_coupling_included": true, "bare_ionisation_energy_eV": 8.26, "bare_electron_affinity_eV": 3.14}, "film": {"formula": "Tl", "space_group": "P6_3/mmc", "lattice_lengths_A": [3.499, 3.499, 5.533], "face": "(10-11)", "cells_in_the_ending": 1, "outer_planes_before_relaxing": "Tl, Tl at 0.4 Å, Tl at 2.7 Å", "note": "The lattice lengths are the unstrained crystal's, and the bare levels the strained film's.", "bare_work_function_eV": 3.57}, "fit": "2 cells of Tl(10-11) on 1 of LaVO₄(010), with [11-2-3] along [100], in 45.5 Å² and 80 atoms; the film is strained by +2.7% and +0.3% in the plane and −2.4% along its normal", "values": {"electron_barrier_eV": 0.6, "hole_barrier_eV": 4.52, "work_of_separation_J_per_m2": 0.4, "shortest_distance_across_A": 2.79, "interface_dipole_eV": -0.17}, "standard_errors": {}, "definitions": {"electron_barrier_eV": "The substrate's conduction edge less the Fermi level.", "hole_barrier_eV": "The Fermi level less the substrate's valence edge.", "work_of_separation_J_per_m2": "The energy to part the interface into two relaxed slabs, with the film still strained.", "shortest_distance_across_A": "The shortest distance between an atom of the substrate and one of the film.", "interface_dipole_eV": "How far joining raises the film's levels against the substrate's, from where a common vacuum level puts them."}, "search": ["the learned potential PET-MAD, with D3's dispersion, relaxed 32 placings, and has a work of separation of 0.48 J/m² for this one", "LaVO₄ ends, before relaxing and in one cell of its face, in O, O at 0.8 Å, LaVO at 1.2 Å, O at 1.6 Å (the cut goes through a plane of O₂, and leaves it partly filled, with O)", "Tl ends, before relaxing and in one cell of its face, in Tl, Tl at 0.4 Å, Tl at 2.7 Å"], "other_endings": [], "bonding": "shortest distance across 2.79 Å (Tl–O, the film's atom first); contacts within 1.17 times their covalent radii and 0.7 Å of both atoms' shortest: Tl–La 2.2 per nm² at 3.55 Å", "structure": {"cell_A": [[6.707, 0.0, 0.0], [-1.813, 6.779, 0.0], [0.0, 0.0, 44.8]], "symbols": "O O O La V O O V La O O O O O O La V O O V La O O O O O O La V O O V La O O O O O O La V O O V La O O O O O O La V O O V La O O O Tl Tl Tl Tl Tl Tl Tl Tl Tl Tl Tl Tl Tl Tl Tl Tl Tl Tl Tl Tl", "substrate_atoms": 60, "positions_from_the_learned_potential_A": [[4.45, 5.15, 7.09], [0.22, 6.56, 7.66], [2.45, 2.8, 8.32], [2.39, 5.33, 8.23], [-0.91, 5.4, 8.12], [0.14, 4.06, 8.38], [4.66, 0.9, 8.73], [3.54, 2.06, 9.38], [0.22, 1.87, 9.48], [5.06, 6.03, 9.55], [4.63, 3.22, 9.95], [2.43, 5.22, 10.62], [2.47, 1.5, 10.61], [0.29, 3.5, 11.34], [-0.17, 0.8, 11.75], [4.69, 4.91, 11.73], [1.3, 4.76, 11.84], [0.19, 5.95, 12.28], [4.48, 2.6, 12.64], [5.57, 1.35, 13.05], [2.26, 1.51, 13.11], [2.26, 4.16, 13.12], [4.49, 0.11, 13.47], [4.87, 5.04, 14.23], [0.03, 1.73, 14.26], [0.4, 6.67, 15.02], [2.63, 2.62, 15.37], [2.64, 5.27, 15.38], [-0.68, 5.43, 15.44], [0.42, 4.18, 15.85], [4.68, 0.79, 16.27], [3.58, 2.04, 16.68], [0.19, 1.88, 16.74], [5.08, 6.01, 16.75], [4.66, 3.28, 17.1], [2.47, 5.12, 17.86], [2.42, 1.66, 17.89], [0.24, 3.5, 18.65], [-0.18, 0.77, 19.0], [4.7, 4.9, 19.01], [1.31, 4.74, 19.07], [0.22, 5.99, 19.44], [4.44, 2.56, 19.87], [5.55, 1.35, 20.28], [2.22, 1.51, 20.31], [2.27, 4.19, 20.39], [4.54, 0.08, 20.75], [4.94, 4.9, 21.57], [-0.02, 1.81, 21.5], [0.4, 6.61, 22.19], [2.52, 2.62, 22.57], [2.67, 5.26, 22.6], [-0.68, 5.47, 22.79], [0.45, 4.33, 23.48], [4.5, 0.76, 23.64], [3.41, 2.06, 23.92], [0.03, 1.97, 23.86], [4.97, 6.24, 23.89], [4.46, 3.32, 24.32], [2.15, 1.74, 25.06], [2.0, 1.29, 37.71], [5.41, 0.39, 37.33], [-0.74, 6.0, 35.08], [2.6, 5.09, 34.68], [5.9, 0.54, 32.53], [0.72, 6.4, 32.1], [3.1, 5.36, 29.91], [0.84, 0.68, 29.51], [1.17, 6.37, 27.02], [4.71, 5.18, 26.66], [1.09, 4.68, 37.71], [4.5, 3.78, 37.33], [0.16, 2.61, 35.08], [3.51, 1.7, 34.68], [4.99, 3.93, 32.53], [1.62, 3.01, 32.1], [4.0, 1.86, 30.0], [-0.26, 4.15, 29.54], [2.15, 3.07, 27.45], [5.53, 1.76, 27.22]], "relaxed_positions_A": [[4.45, 5.15, 7.09], [0.22, 6.56, 7.66], [2.45, 2.8, 8.32], [2.39, 5.33, 8.23], [-0.91, 5.4, 8.12], [0.14, 4.06, 8.38], [4.66, 0.9, 8.73], [3.54, 2.06, 9.38], [0.22, 1.87, 9.48], [5.06, 6.03, 9.55], [4.63, 3.22, 9.95], [2.43, 5.22, 10.62], [2.47, 1.5, 10.61], [0.29, 3.5, 11.34], [-0.17, 0.8, 11.75], [4.69, 4.91, 11.73], [1.3, 4.76, 11.84], [0.19, 5.95, 12.28], [4.48, 2.6, 12.64], [5.57, 1.35, 13.05], [2.26, 1.51, 13.11], [2.26, 4.16, 13.12], [4.49, 0.11, 13.47], [4.87, 5.04, 14.23], [0.03, 1.73, 14.26], [0.4, 6.67, 15.02], [2.63, 2.62, 15.37], [2.64, 5.27, 15.38], [-0.68, 5.43, 15.44], [0.42, 4.18, 15.85], [4.68, 0.79, 16.27], [3.58, 2.04, 16.68], [0.19, 1.88, 16.74], [5.08, 6.01, 16.75], [4.66, 3.28, 17.1], [2.47, 5.12, 17.86], [2.42, 1.66, 17.89], [0.24, 3.5, 18.65], [-0.18, 0.77, 19.0], [4.7, 4.9, 19.01], [1.31, 4.74, 19.07], [0.22, 5.98, 19.44], [4.43, 2.56, 19.85], [5.55, 1.36, 20.28], [2.21, 1.5, 20.35], [2.26, 4.2, 20.39], [4.55, 0.08, 20.75], [4.94, 4.91, 21.55], [-0.03, 1.82, 21.5], [0.41, 6.6, 22.18], [2.52, 2.62, 22.53], [2.7, 5.24, 22.64], [-0.68, 5.46, 22.78], [0.45, 4.31, 23.46], [4.51, 0.76, 23.62], [3.4, 2.05, 23.9], [0.02, 1.97, 23.9], [4.99, 6.22, 23.88], [4.41, 3.34, 24.29], [2.14, 1.72, 25.02], [2.13, 1.28, 37.65], [5.54, 0.38, 37.27], [-0.61, 5.99, 35.03], [2.73, 5.08, 34.62], [6.03, 0.52, 32.48], [0.85, 6.39, 32.04], [3.13, 5.32, 29.84], [0.82, 0.72, 29.5], [1.14, 6.4, 27.14], [4.64, 5.18, 26.66], [1.23, 4.67, 37.65], [4.64, 3.77, 37.27], [0.3, 2.6, 35.03], [3.64, 1.69, 34.62], [5.12, 3.91, 32.48], [1.76, 3.0, 32.04], [4.05, 1.84, 30.0], [-0.26, 4.18, 29.49], [2.1, 3.03, 27.47], [5.47, 1.79, 27.21]], "largest_force_eV_per_A": 0.025}, "notes_on_the_results": {"warnings": ["LaVO₄'s bare levels, and so the dipole, are those of its partly filled plane, and may be far from a real surface's. So may the line-up, where the crystals hardly bond."]}, "run_times": ["structure search with the learned potential PET-MAD and D3 (80 atoms): 211 s on 16 vCPUs (AMD EPYC).", "r²SCAN+rVV10 potentials and edges of a bulk crystal in our DFT code (24 atoms): 20 s on 16 vCPUs (AMD EPYC).", "HSE06 band edges of a bulk crystal in our DFT code (24 atoms): 9 s on 60 vCPUs (AMD EPYC).", "r²SCAN+rVV10 relaxation of a slab in our DFT code, 3 runs (20 to 80 atoms): 94 to 644 s each on 16 vCPUs (Intel Xeon).", "r²SCAN+rVV10 single point of a slab in our DFT code, 3 runs (20 to 80 atoms): 36 to 412 s each on 16 vCPUs (Intel Xeon)."]}